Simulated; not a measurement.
{"formula": "Ca6Ag2Sn7", "space_group": "C2/m", "property": "Bader charges", "method": {"name": "r²SCAN, with Bader's analysis of the density", "program": "our DFT code", "known_error": "In our tests on over 100 crystals, our DFT code's and VASP's mean charges of an element differed by 0.01 e in the median, and by about 0.3 e at most, in perchlorates, where our DFT code's match a calculation with all the electrons."}, "notes": ["Sites are numbered by element in the order of the structure's list, and are given only where an element's atoms differ by 0.05 e or more.", "A Bader charge is not an oxidation state: in a salt it's usually smaller, and in an alloy it also counts how the atoms share the space.", "Our own script averages the atoms' charges, and gives any maximum of the density on a bond between two like atoms of a non-metal or metalloid to those atoms.", "Electrons between the atoms, as in an electride, count as an atom's unless the density has a maximum there.", "The values leave out spin–orbit coupling."], "structure": {"cell": {"a": 14.493, "b": 4.629, "c": 12.563, "beta": 93.97}, "sites": [["Ca", "4i", 0.1944, 0, 0.7924], ["Ca", "4i", 0.3652, 0, 0.4959], ["Ca", "4i", 0.4603, 0, 0.7957], ["Ag", "4i", 0.1742, 0, 0.115], ["Sn", "2a", 0, 0, 0], ["Sn", "4i", 0.009, 0, 0.6171], ["Sn", "4i", 0.1831, 0, 0.3339], ["Sn", "4i", 0.3492, 0, 0.0236]], "relaxed_in": "r²SCAN", "starting_structure": "a guess, made by putting other elements into another crystal's structure, and relaxing or resizing it with learned potentials"}, "values": {"mean_charges_e": {"Ca": 1.38, "Ag": -0.69, "Sn": -0.99}, "charges_of_unlike_sites_e": {"Sn1": -0.51, "Sn2": -1.28, "Sn3": -1.33, "Sn4": -0.59}, "mean_basin_volumes_Å3": {"Ca": 15.9, "Ag": 24.1, "Sn": 39.5}}, "ground_state": {"method": "r²SCAN", "program": "our DFT code", "energy_above_hull_meV_per_atom": 25, "magnetic_order": "none"}, "run_times": {"this_property": ["Our DFT code, r²SCAN single point with Bader charges (15 atoms, 225 k-points): 24 s on 16 vCPUs (AMD EPYC)."]}}